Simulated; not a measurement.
{"reaction": "RhH(CO)4 + CH3CH2OH → Rh(CH3CH2O)(CO)4 + H2", "what": "Protolysis in the gas: the CH3CH2O of CH3CH2OH takes the place of H on Rh, and that leaves with its H.", "about": "One reaction of two uncharged molecules in the gas. The first is a precursor for atomic layer or chemical vapour deposition, a fragment of one or the product of its earlier exchanges, and the other a co-reactant, etchant, by-product or radical that it may meet. Such reactions run where doses overlap, and are only analogues of those on a surface. The reaction was listed by rule, so the same pair may react faster in another way, and its molecules may never have been made. Each is taken as a monomer, though some, such as BH3 and many of Al's, dimerise. Formulas show which atoms are joined, and no multiple bonds.", "method": {"program": "PySCF 2.15.1, in Gaussian basis sets with density fitting. Elements beyond Kr have scalar-relativistic core potentials, and lighter ones no relativity.", "search": "The learned potential OrbMol-v2 searched each molecule's shapes, conformers and spins. It sought the path from random guesses with the bonds half made, and by drawing the free molecules together, and followed each saddle down on both sides. Isomers of one complex are taken to interconvert freely.", "structures": "The lowest few forms of each molecule and the lowest path's saddles were relaxed in ωB97X-D3(BJ), in def2-TZVP with def2-SVP on C and H. So were that path's intermediates, and the reactants' complex and the deepest one where the potential binds them by over 34 kJ/mol, in one whole spin. That functional also gave the harmonic vibrations (by finite differences), the dipoles, the Mayer bond orders and the Hirshfeld charges, whose free atoms are spherical, spin-restricted Hartree–Fock ones.", "energies": "Single points on those structures in def2-TZVPD, with no counterpoise correction. ωB97M-V is the main method, and each molecule has the spin that is lowest in it. Open shells are unrestricted, and so is a singlet saddle, pair's complex or molecule with a partly filled d shell, where ωB97X-D3(BJ) finds that lower. Those states were tested for stability only in that functional, from which the others start. The d⁰ molecules of Cr, Ru and Os were tested too, unless a doubt says otherwise, but are taken as open shells only where all four functionals prefer that by 8 kJ/mol or more, since exact exchange favours it. Other singlet molecules are restricted and untested. r²SCAN has no exact exchange, and usually puts barriers too low. Spin–orbit coupling is left out, but for the levels of free O, OH and halogen atoms, which are from separate first-order PBE0 runs in our DFT code.", "thermal_terms": "Ideal gases at 1 bar, of rigid rotors with unscaled harmonic vibrations, each in one conformer. The entropy of modes under about 100 cm⁻¹ is damped by Grimme's formula. All the methods share these terms."}, "known_errors": ["Against measurements on small molecules, ωB97M-V missed three of our five marks. Its reaction enthalpies are off by 7 kJ/mol on average (8%) in 27 cases with no transition metal, which passed, and by 20 (24%) in 14 with one, which missed. Its 16 rates of abstraction are off threefold on average, which passed. Its 12 other rates are off twentyfold, and their changes between like cases by 106%, which missed. The worst are its only two of transition metals: Ti(NMe2)4 with NH3 is ten million times too slow, for no known reason, and Fe(CO)4 with H2, which changes spin, 20,000 times too fast. Its 20 activation energies are off by 7 kJ/mol (42%), which missed. In that order CCSD(T), which lacks that Ti case, is off by 6%, 16%, elevenfold, eightfold and 21%. Four more cases have no calculated rate. Nearly all the rates are of silanes and germanes, and none is of Mo, W, Ru, Rh or Ir, nor of an exchange between centres, a silylation, an addition to an oxo or a transfer of O.", "In 47 random cases with a rate, most of them small, a separate search from other random starts gave one over ten times higher in 1 (2%), by 300,000 times, and over ten times lower in 2.", "DFT refines only the potential's lowest saddle for a stage, unless that fails. "], "molecules": {"RhH(CO)4": {"spin": "singlet", "reacting_bonds": ["Rh–H 1.58 Å, order 0.78"], "charges_e": ["Rh +0.16"], "dipole_D": 0.74, "symmetry_number": 3}, "CH3CH2OH": {"spin": "singlet", "reacting_bonds": ["H–O 0.96 Å, order 0.98"], "dipole_D": 1.66, "symmetry_number": 1}, "Rh(CH3CH2O)(CO)4": {"spin": "singlet", "reacting_bonds": ["Rh–O 2.01 Å, order 0.78"], "charges_e": ["Rh +0.27"], "dipole_D": 2.27, "symmetry_number": 1}, "H2": {"spin": "singlet", "reacting_bonds": ["H–H 0.76 Å, order 1.00"], "dipole_D": 0.0, "symmetry_number": 2}}, "reaction_enthalpy_at_298_K_kJ_mol": {"ωB97M-V": 100.0, "PW6B95-D3(BJ)": 95.8, "PBE0-D3(BJ)": 108.4, "r²SCAN-D4": 89.9, "range": "18.5 kJ/mol, 19% of their mean size", "signs": "agree"}, "of_which_zero_point_kJ_mol": -21.6, "reaction_entropy_at_298_K_J_mol_K": -38.8, "ωB97M-V_reaction_free_energy_at_1_bar_kJ_mol": {"100 °C": 115.2, "200 °C": 119.7, "300 °C": 124.0, "400 °C": 128.2}, "paths": [{"whole_spin": "singlet", "tries": 352, "path": "None was found, which doesn't show that the reaction is slow."}], "run_times": ["search over shapes, conformers and spins, with the learned potential OrbMol-v2, 4 runs (2 to 17 atoms): 12 to 154 s each on 4 vCPUs (AMD EPYC, Intel Xeon).", "ωB97X-D3(BJ) relaxations and vibrations, and single points in four functionals, in PySCF (10 atoms): 770 s on 8 vCPUs (AMD EPYC).", "ωB97X-D3(BJ) relaxations and vibrations, and single points in four functionals, in PySCF, 2 runs (2 to 9 atoms): 8 to 112 s each on 4 vCPUs (AMD EPYC, Intel Xeon).", "ωB97X-D3(BJ) relaxations and vibrations, and single points in four functionals, in PySCF (17 atoms): 1,856 s on 16 vCPUs (Intel Xeon).", "search for a reaction's path, with the learned potential OrbMol-v2, 3 runs (19 atoms): 501 to 791 s each on 16 vCPUs (AMD EPYC, Intel Xeon)."]}